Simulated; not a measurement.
{"formula": "AlPTe4", "space_group": "P-42c", "property": "Bader charges", "method": {"name": "r²SCAN+rVV10, with Bader's analysis of the density", "program": "our DFT code", "known_error": "In our tests on over 100 crystals, our DFT code's and VASP's mean charges of an element differed by 0.01 e in the median, and by about 0.3 e at most, in perchlorates, where our DFT code's match a calculation with all the electrons."}, "notes": ["A Bader charge is not an oxidation state: in a salt it's usually smaller, and in an alloy it also counts how the atoms share the space.", "Our own script averages the atoms' charges, and gives any maximum of the density on a bond between two like atoms of a non-metal or metalloid to those atoms.", "The values leave out spin–orbit coupling.", "The remaining notes are on the crystal's structure and ground state.", "Without spin–orbit coupling, a narrow gap in r²SCAN+rVV10 of a compound of Sb, Te, Hg or Tl can be too wide as well as too narrow."], "caution": "The crystal's structure or ground state is in some doubt; see the notes after the results.", "structure": {"cell": {"a": 6.741, "c": 9.166}, "sites": [["Al", "2a", 0, 0, 0.25], ["P", "2b", 0.5, 0, 0.25], ["Te", "8n", 0.1922, 0.2603, 0.5922]], "relaxed_in": "r²SCAN+rVV10", "starting_structure": "a guess, made by putting other elements into another crystal's structure, and relaxing or resizing it with learned potentials"}, "values": {"mean_charges_e": {"Al": 2.0, "P": -0.28, "Te": -0.43}, "mean_basin_volumes_Å3": {"Al": 7.8, "P": 21.2, "Te": 44.4}}, "ground_state": {"method": "r²SCAN+rVV10", "program": "our DFT code", "energy_above_hull_meV_per_atom": 109, "magnetic_order": "none"}, "notes_on_the_results": {"notes": ["The remaining notes are on the crystal's structure and ground state.", "Learned potentials relaxed some other structures of this formula and put them higher, and DFT didn't calculate them, so one may still be lower."]}, "run_times": {"this_property": ["Our DFT code, r²SCAN+rVV10 single point with Bader charges (12 atoms, 96 k-points): 46 s on 4 vCPUs (AMD EPYC)."]}}